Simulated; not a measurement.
{"series": "Thermal ALD from IrF6 and H2", "what_changes": "the film or its face", "about": "These values are gathered from the members' own records, and the series may have further members that aren't given here. A pair of members is compared in the methods that have both. The methods disagree on it if two put it in opposite orders, each by more than any stated margin, and it's otherwise too close to tell if one is within that margin. Signs are counted likewise. A percentage is null where the mean size is within the margin. Agreement between methods doesn't show that they're right.", "quantities": [{"quantity": "the lowest temperature at which the film grows, limited or not, in K", "methods_and_checks": ["Our own mean-field simulations of thermal ALD on one face of the film, every 25 °C from 50 to 650 °C, with rate constants from plane-wave DFT: rev-vdW-DF2's structures and vibrations, and each functional's single points. Doses are 10 Pa of the precursor for 2 s and 100 Pa of each co-reactant for 10 s. optB88-vdW is close kin to rev-vdW-DF2, and RPBE has no dispersion, which can give a molecule a false barrier to landing. The model has only the film's own surface and buries free carbon only where a quantity says so, so it can miss the decomposition that ends a real window. It assumes that by-products never return, so that an uphill cycle can run, that a dose of Si or B limits itself, and that just one layer of a compound film can react in a cycle, and mixes freely. It also assumes that H and a co-reactant's own species don't crowd the precursor's, though in DFT's layers they do. Many windows rest on that, so a note gives rev-vdW-DF2's value with shared crowding where it differs. Each cycle has its own list of steps, whose choice can change a carbon-bearing precursor's growth hundreds of times, and decide whether there is any. A full layer can jam, since a step's products need their whole size in it, which can give a false lack of growth. Growth can be very sensitive to those sizes: making one residue 7% smaller cut one cycle's a hundredfold, and giving fragments that differ only in H their own sizes, in place of one, moved some onsets by over 200 K, in several functionals alike. Growth counts as the film's where it's near its composition, the precursor doesn't go on depositing with its residues, and no one foreign solid stays favoured, with over one atom a nm² of its foreign elements on the face, through all the doses (in unlimited growth, the precursor's) of the last cycle, or of most of the last ones where they swing. One usually is after some dose, so a real film may be impure. Growth doesn't count as self-limited where a longer dose of the precursor, or of a co-reactant with Al or Zn, was found to raise the deposit steeply, to several layers. All four functionals put every checked deposition from a halide, a carbonyl or RuO4 too far uphill, by about half of its enthalpy's mean size, so a lack of growth, or etching, may be false even where they agree. This model missed our pass mark against published processes (70% of each outcome right, and temperatures within 50 K, better than guessing their median and 75% in order). So did an earlier version, whose cases guided its changes. It ran at its own doses, on flat faces, and is fitted to no case, but wasn't built blind to any. Growth counted, self-limited or not, at any temperature that the paper tried, unless one foreign solid stayed favoured. The figures are rev-vdW-DF2's. Its new cases are too few for a pass. Of 6 processes that grew the metal, it grew it in 3, but all of those are just old cases with one more dose. In 6 that grew an oxide or a nitride, it grew no metal, but nothing else either. For 7 precursors, its temperatures of decomposition were a mean 219 K from the published ones (42% of the absolute temperature; +162 K with its sign), or 120 K (23%; +40 K) if their carbon can become graphite, against 85 K for guessing their median. Many of the published ones are only upper bounds, and one is disputed. On the old cases, which are no test of the changes, it grew the metal in 19 of the 24 that did (RPBE in 4, and rev-vdW-DF2 in 2 if every adsorbate crowds every other), and wrongly in 3 of the 11 that didn't. It was off by 78 K (16%; +58 K) in 18 lowest reported temperatures of growth, against 47 K for guessing, and by 267 K (50%; +255 K) in 8 of decomposition, or 126 K (24%; +37 K) with graphite, against 86 K. Temperatures outside 50 to 650 °C count as those ends, and without graphite 9 of the 15 precursors didn't decompose below 650 °C. Most of the processes that grew the metal burn the ligands of Ru, Rh or Ir, and none confirms the model's growth from a chloride, or of a silicide or an aluminide. The model also missed our pass mark on published processes for Co, Cu, Ni, Pt, W and four nitrides, with no silicide or aluminide among them. They were listed beforehand, but the model was then changed after runs on closely related cycles, and a few weren't calculated. In rev-vdW-DF2 it grew the metal in 13 of 15 that did (7 if every adsorbate crowds every other, and 4 in RPBE), though two of those were only a Cu precursor's own decomposition. The count stayed at 13 until more of nitrogen's steps were added, which made it 14, but that came after these results had been seen, so the gain is no test. It grew the metal in just 2 of 12 more that had been set aside as poorer tests. It grew a conducting nitride in 2 of 10 that did, and only from 450 °C. Of 28 that gave an oxide, another nitride or nothing, it wrongly grew the conductor in 11 (4 with that crowding), and nothing in 14. With O₂ or O₃ as the only co-reactant, all 12 processes of Co, Cu, Ni and W really gave oxides, but it gave the metal in 7. It was off by a mean 122 K (23% of the absolute temperature; +89 K with its sign) in 11 lowest reported temperatures of growth, most of all on the nitrides, against 79 K for guessing their median. In 11 temperatures of decomposition, many only bounds and none on Cu or Ni, it was off by 264 K (51%; +264 K), or 135 K (26%; +84 K) with graphite, against 66 K. Those figures count as 650 °C the 2 that didn't grow below that, and the 7 that didn't decompose (1 with graphite)."], "members": [{"member": "Ir(100)", "note": "None up to 923 K in rev-vdW-DF2, r²SCAN+rVV10, optB88-vdW and RPBE. IrF4 leaves as fast as its vapour pressure in the model allows at 50 to 75 °C in r²SCAN+rVV10. That rate is an upper bound, and the pressure can be several powers of ten off, so any etching, onset or end of growth there is unsure. Whether the film grows up to 400 °C in rev-vdW-DF2 is reversed if a metal atom can join or leave the film with one halogen, as at a kink."}, {"member": "Ir(111)", "note": "None up to 923 K in RPBE. IrF4 leaves as fast as its vapour pressure in the model allows at 75 °C in r²SCAN+rVV10; 50 °C in optB88-vdW. That rate is an upper bound, and the pressure can be several powers of ten off, so any etching, onset or end of growth there is unsure. Up to 400 °C the film is etched as IrF4 in only some functionals (350 to 400 °C in RPBE), so that may be their error. Whether the film grows up to 400 °C in rev-vdW-DF2 is reversed if a metal atom can join or leave the film with one halogen, as at a kink.", "rev-vdW-DF2": 773.0, "r²SCAN+rVV10": 823.0, "optB88-vdW": 748.0}, {"member": "Ir(211)", "note": "None up to 923 K in RPBE. Perhaps lower in rev-vdW-DF2, r²SCAN+rVV10 and optB88-vdW. In the model all sites are alike, and each fragment and top has the best place that was found, so on this face every site can act as the step's edge, and the terraces have no paths of their own. IrF4 leaves as fast as its vapour pressure in the model allows at 50 to 75 °C in r²SCAN+rVV10; 50 °C in optB88-vdW. That rate is an upper bound, and the pressure can be several powers of ten off, so any etching, onset or end of growth there is unsure. ", "rev-vdW-DF2": 323.0, "r²SCAN+rVV10": 323.0, "optB88-vdW": 323.0}], "agreement": {"margin": 25.0, "all methods": {"on_each_member's_sign": {"agree": 2, "disagree": 0}, "on_each_pair's_order": {"agree": 1, "disagree": 0}}, "r²SCAN+rVV10 against rev-vdW-DF2": {"on_each_member's_sign": {"agree": 2, "disagree": 0}, "on_each_pair's_order": {"agree": 1, "disagree": 0}, "mean_difference": 25.0, "mean_absolute_difference_as_percent_of_the_mean_size": 4.6, "mean_absolute_difference_in_changes_between_members_as_percent_of_their_mean_size": 11.1}, "optB88-vdW against rev-vdW-DF2": {"on_each_member's_sign": {"agree": 2, "disagree": 0}, "on_each_pair's_order": {"agree": 1, "disagree": 0}, "mean_difference": -12.5, "mean_absolute_difference_as_percent_of_the_mean_size": 2.3, "mean_absolute_difference_in_changes_between_members_as_percent_of_their_mean_size": 5.6}}}, {"quantity": "the width of the film's window of self-limited growth up to 400 °C, in K (25 for each temperature in it)", "methods_and_checks": ["Our own mean-field simulations of thermal ALD on one face of the film, every 25 °C from 50 to 650 °C, with rate constants from plane-wave DFT: rev-vdW-DF2's structures and vibrations, and each functional's single points. Doses are 10 Pa of the precursor for 2 s and 100 Pa of each co-reactant for 10 s. optB88-vdW is close kin to rev-vdW-DF2, and RPBE has no dispersion, which can give a molecule a false barrier to landing. The model has only the film's own surface and buries free carbon only where a quantity says so, so it can miss the decomposition that ends a real window. It assumes that by-products never return, so that an uphill cycle can run, that a dose of Si or B limits itself, and that just one layer of a compound film can react in a cycle, and mixes freely. It also assumes that H and a co-reactant's own species don't crowd the precursor's, though in DFT's layers they do. Many windows rest on that, so a note gives rev-vdW-DF2's value with shared crowding where it differs. Each cycle has its own list of steps, whose choice can change a carbon-bearing precursor's growth hundreds of times, and decide whether there is any. A full layer can jam, since a step's products need their whole size in it, which can give a false lack of growth. Growth can be very sensitive to those sizes: making one residue 7% smaller cut one cycle's a hundredfold, and giving fragments that differ only in H their own sizes, in place of one, moved some onsets by over 200 K, in several functionals alike. Growth counts as the film's where it's near its composition, the precursor doesn't go on depositing with its residues, and no one foreign solid stays favoured, with over one atom a nm² of its foreign elements on the face, through all the doses (in unlimited growth, the precursor's) of the last cycle, or of most of the last ones where they swing. One usually is after some dose, so a real film may be impure. Growth doesn't count as self-limited where a longer dose of the precursor, or of a co-reactant with Al or Zn, was found to raise the deposit steeply, to several layers. All four functionals put every checked deposition from a halide, a carbonyl or RuO4 too far uphill, by about half of its enthalpy's mean size, so a lack of growth, or etching, may be false even where they agree. This model missed our pass mark against published processes (70% of each outcome right, and temperatures within 50 K, better than guessing their median and 75% in order). So did an earlier version, whose cases guided its changes. It ran at its own doses, on flat faces, and is fitted to no case, but wasn't built blind to any. Growth counted, self-limited or not, at any temperature that the paper tried, unless one foreign solid stayed favoured. The figures are rev-vdW-DF2's. Its new cases are too few for a pass. Of 6 processes that grew the metal, it grew it in 3, but all of those are just old cases with one more dose. In 6 that grew an oxide or a nitride, it grew no metal, but nothing else either. For 7 precursors, its temperatures of decomposition were a mean 219 K from the published ones (42% of the absolute temperature; +162 K with its sign), or 120 K (23%; +40 K) if their carbon can become graphite, against 85 K for guessing their median. Many of the published ones are only upper bounds, and one is disputed. On the old cases, which are no test of the changes, it grew the metal in 19 of the 24 that did (RPBE in 4, and rev-vdW-DF2 in 2 if every adsorbate crowds every other), and wrongly in 3 of the 11 that didn't. It was off by 78 K (16%; +58 K) in 18 lowest reported temperatures of growth, against 47 K for guessing, and by 267 K (50%; +255 K) in 8 of decomposition, or 126 K (24%; +37 K) with graphite, against 86 K. Temperatures outside 50 to 650 °C count as those ends, and without graphite 9 of the 15 precursors didn't decompose below 650 °C. Most of the processes that grew the metal burn the ligands of Ru, Rh or Ir, and none confirms the model's growth from a chloride, or of a silicide or an aluminide. The model also missed our pass mark on published processes for Co, Cu, Ni, Pt, W and four nitrides, with no silicide or aluminide among them. They were listed beforehand, but the model was then changed after runs on closely related cycles, and a few weren't calculated. In rev-vdW-DF2 it grew the metal in 13 of 15 that did (7 if every adsorbate crowds every other, and 4 in RPBE), though two of those were only a Cu precursor's own decomposition. The count stayed at 13 until more of nitrogen's steps were added, which made it 14, but that came after these results had been seen, so the gain is no test. It grew the metal in just 2 of 12 more that had been set aside as poorer tests. It grew a conducting nitride in 2 of 10 that did, and only from 450 °C. Of 28 that gave an oxide, another nitride or nothing, it wrongly grew the conductor in 11 (4 with that crowding), and nothing in 14. With O₂ or O₃ as the only co-reactant, all 12 processes of Co, Cu, Ni and W really gave oxides, but it gave the metal in 7. It was off by a mean 122 K (23% of the absolute temperature; +89 K with its sign) in 11 lowest reported temperatures of growth, most of all on the nitrides, against 79 K for guessing their median. In 11 temperatures of decomposition, many only bounds and none on Cu or Ni, it was off by 264 K (51%; +264 K), or 135 K (26%; +84 K) with graphite, against 66 K. Those figures count as 650 °C the 2 that didn't grow below that, and the 7 that didn't decompose (1 with graphite)."], "members": [{"member": "Ir(100)", "note": "IrF4 leaves as fast as its vapour pressure in the model allows at 50 to 75 °C in r²SCAN+rVV10. That rate is an upper bound, and the pressure can be several powers of ten off, so any etching, onset or end of growth there is unsure. Whether the film grows up to 400 °C in rev-vdW-DF2 is reversed if a metal atom can join or leave the film with one halogen, as at a kink.", "rev-vdW-DF2": 0.0, "r²SCAN+rVV10": 0.0, "optB88-vdW": 0.0, "RPBE": 0.0}, {"member": "Ir(111)", "note": "IrF4 leaves as fast as its vapour pressure in the model allows at 75 °C in r²SCAN+rVV10; 50 °C in optB88-vdW. That rate is an upper bound, and the pressure can be several powers of ten off, so any etching, onset or end of growth there is unsure. Up to 400 °C the film is etched as IrF4 in only some functionals (350 to 400 °C in RPBE), so that may be their error. Whether the film grows up to 400 °C in rev-vdW-DF2 is reversed if a metal atom can join or leave the film with one halogen, as at a kink.", "rev-vdW-DF2": 0.0, "r²SCAN+rVV10": 0.0, "optB88-vdW": 0.0, "RPBE": 0.0}, {"member": "Ir(211)", "note": "With shared crowding, 100 K. In the model all sites are alike, and each fragment and top has the best place that was found, so on this face every site can act as the step's edge, and the terraces have no paths of their own. IrF4 leaves as fast as its vapour pressure in the model allows at 50 to 75 °C in r²SCAN+rVV10; 50 °C in optB88-vdW. That rate is an upper bound, and the pressure can be several powers of ten off, so any etching, onset or end of growth there is unsure. ", "rev-vdW-DF2": 150.0, "r²SCAN+rVV10": 75.0, "optB88-vdW": 50.0, "RPBE": 0.0}], "agreement": {"margin": 25.0, "all methods but RPBE": {"on_each_member's_sign": {"agree": 1, "disagree": 0, "too_close_to_tell": 2}, "on_each_pair's_order": {"agree": 2, "disagree": 0, "too_close_to_tell": 1}}, "all methods": {"on_each_member's_sign": {"agree": 0, "disagree": 0, "too_close_to_tell": 3}, "on_each_pair's_order": {"agree": 0, "disagree": 0, "too_close_to_tell": 3}}, "r²SCAN+rVV10 against rev-vdW-DF2": {"on_each_member's_sign": {"agree": 1, "disagree": 0, "too_close_to_tell": 2}, "on_each_pair's_order": {"agree": 2, "disagree": 0, "too_close_to_tell": 1}, "mean_difference": -25.0, "mean_absolute_difference_as_percent_of_the_mean_size": 50.0, "mean_absolute_difference_in_changes_between_members_as_percent_of_their_mean_size": 50.0}, "optB88-vdW against rev-vdW-DF2": {"on_each_member's_sign": {"agree": 1, "disagree": 0, "too_close_to_tell": 2}, "on_each_pair's_order": {"agree": 2, "disagree": 0, "too_close_to_tell": 1}, "mean_difference": -33.3, "mean_absolute_difference_as_percent_of_the_mean_size": 66.7, "mean_absolute_difference_in_changes_between_members_as_percent_of_their_mean_size": 66.7}, "RPBE against rev-vdW-DF2": {"on_each_member's_sign": {"agree": 0, "disagree": 0, "too_close_to_tell": 3}, "on_each_pair's_order": {"agree": 0, "disagree": 0, "too_close_to_tell": 3}, "mean_difference": -50.0, "mean_absolute_difference_as_percent_of_the_mean_size": 100.0, "mean_absolute_difference_in_changes_between_members_as_percent_of_their_mean_size": 100.0}}}]}